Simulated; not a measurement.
{"property": "local vibrational modes of a defect", "host": "zinc-blende GaAs", "formula": "GaAs", "defect": "Cu on a site of Ga paired with O on a site of As", "symbol": "Cu_Ga–O_As", "charge": "0", "method": "Plane-wave PAW DFT in VASP 6.6.1, in the meta-GGA r²SCAN, was to relax the defect in a supercell, of 64 sites with a 2×2×2 k-mesh, and find its modes by finite displacements. The form and spin that it starts from were the lowest at this charge in HSE06, in a search of many sites, shapes and spins in our DFT code, on an earlier build, in which this charge is stable for some Fermi levels. That leaves out states whose carrier spreads into the host's bands. Such a search misses a lower form in about 4% of cases.", "no_result_in_r²SCAN_in_that_cell": "Its highest filled level and its lowest empty one nearly coincide. So it has no wavenumbers here, which doesn't show that the real defect lacks local modes.", "run_times": ["r²SCAN relaxation, force constants and local modes, in VASP, with no result: 1,972 s on 32 vCPUs (AMD EPYC)."]}